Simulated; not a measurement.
{"reaction": "PtCl2(CO) + HI → PtHCl2I(CO)", "what": "Oxidative addition in the gas: the metal inserts into the I–H bond of HI.", "about": "One reaction of two uncharged molecules in the gas. The first is a precursor for atomic layer or chemical vapour deposition, a fragment of one or the product of its earlier exchanges, and the other a co-reactant, etchant, by-product or radical that it may meet. Such reactions run where doses overlap, and are only analogues of those on a surface. The reaction was listed by rule, so the same pair may react faster in another way, and its molecules may never have been made. Each is taken as a monomer, though some, such as BH3 and many of Al's, dimerise. Formulas show which atoms are joined, and no multiple bonds.", "method": {"program": "PySCF 2.15.1, in Gaussian basis sets with density fitting. Elements beyond Kr have scalar-relativistic core potentials, and lighter ones no relativity.", "search": "The learned potential OrbMol-v2 searched each molecule's shapes, conformers and spins. It sought the path from random guesses with the bonds half made, and by drawing the free molecules together, and followed each saddle down on both sides. Isomers of one complex are taken to interconvert freely.", "structures": "The lowest few forms of each molecule and the lowest path's saddles were relaxed in ωB97X-D3(BJ), in def2-TZVP with def2-SVP on C and H. So were that path's intermediates, and the reactants' complex and the deepest one where the potential binds them by over 34 kJ/mol, in one whole spin. That functional also gave the harmonic vibrations (by finite differences), the dipoles, the Mayer bond orders and the Hirshfeld charges, whose free atoms are spherical, spin-restricted Hartree–Fock ones.", "energies": "Single points on those structures in def2-TZVPD, with no counterpoise correction. ωB97M-V is the main method, and each molecule has the spin that is lowest in it. Open shells are unrestricted, and so is a singlet saddle, pair's complex or molecule with a partly filled d shell, where ωB97X-D3(BJ) finds that lower. Those states were tested for stability only in that functional, from which the others start. The d⁰ molecules of Cr, Ru and Os were tested too, unless a doubt says otherwise, but are taken as open shells only where all four functionals prefer that by 8 kJ/mol or more, since exact exchange favours it. Other singlet molecules are restricted and untested. r²SCAN has no exact exchange, and usually puts barriers too low. Spin–orbit coupling is left out, but for the levels of free O, OH and halogen atoms, which are from separate first-order PBE0 runs in our DFT code.", "CCSD(T)": "On restricted Hartree–Fock orbitals with a frozen core, in def2-TZVPP, plus MP2's change on going to def2-QZVPP. It isn't extrapolated to a complete basis. Transition metals' outer s and p shells, and the d shells of Ga to Br and In to I, are correlated in these valence bases with no counterpoise correction, which overbinds their saddles and complexes (by up to 26 kJ/mol, or 39%, in a few tests in MP2).", "thermal_terms": "Ideal gases at 1 bar, of rigid rotors with unscaled harmonic vibrations, each in one conformer. The entropy of modes under about 100 cm⁻¹ is damped by Grimme's formula. All the methods share these terms.", "rates": "Transition-state theory from the free reactants over each saddle, with Eckart's tunnelling. That is in series with their meeting, as hard spheres 5 Å across, and with the products' parting, by detailed balance with such a meeting (or for a single product, with its falling apart at kT/h). They're forward rates, in the limit of high pressure, with any complex in a steady state. An error of 10 kJ/mol changes one eightfold at 300 °C. The shared entropies' error can be tenfold too, and isn't in the spread."}, "known_errors": ["Against measurements on small molecules, ωB97M-V missed three of our five marks. Its reaction enthalpies are off by 7 kJ/mol on average (8%) in 27 cases with no transition metal, which passed, and by 20 (24%) in 14 with one, which missed. Its 16 rates of abstraction are off threefold on average, which passed. Its 12 other rates are off twentyfold, and their changes between like cases by 106%, which missed. The worst are its only two of transition metals: Ti(NMe2)4 with NH3 is ten million times too slow, for no known reason, and Fe(CO)4 with H2, which changes spin, 20,000 times too fast. Its 20 activation energies are off by 7 kJ/mol (42%), which missed. In that order CCSD(T), which lacks that Ti case, is off by 6%, 16%, elevenfold, eightfold and 21%. Four more cases have no calculated rate. Nearly all the rates are of silanes and germanes, and none is of Mo, W, Ru, Rh or Ir, nor of an exchange between centres, a silylation, an addition to an oxo or a transfer of O.", "In 47 random cases with a rate, most of them small, a separate search from other random starts gave one over ten times higher in 1 (2%), by 300,000 times, and over ten times lower in 2.", "DFT refines only the potential's lowest saddle for a stage, unless that fails. "], "molecules": {"PtCl2(CO)": {"spin": "singlet", "charges_e": ["Pt +0.41"], "dipole_D": 1.05, "symmetry_number": 2}, "HI": {"spin": "singlet", "reacting_bonds": ["I–H 1.61 Å, order 0.99"], "charges_e": ["I -0.06"], "dipole_D": 0.51, "symmetry_number": 1}, "PtHCl2I(CO)": {"spin": "singlet", "reacting_bonds": ["Pt–I 2.53 Å, order 0.88", "Pt–H 1.51 Å, order 0.88"], "charges_e": ["Pt +0.43"], "dipole_D": 2.98, "symmetry_number": 1}}, "the_parted_bond_in_the_product": "I–H 2.79 Å, order 0.12", "reaction_enthalpy_at_298_K_kJ_mol": {"ωB97M-V": -33.7, "PW6B95-D3(BJ)": -33.8, "PBE0-D3(BJ)": -38.9, "r²SCAN-D4": -45.2, "CCSD(T)": -45.4, "range": "11.7 kJ/mol, 30% of their mean size", "signs": "agree"}, "of_which_zero_point_kJ_mol": 7.3, "reaction_entropy_at_298_K_J_mol_K": -141.0, "ωB97M-V_reaction_free_energy_at_1_bar_kJ_mol": {"100 °C": 19.1, "200 °C": 33.4, "300 °C": 47.5, "400 °C": 61.5}, "paths": [{"whole_spin": "singlet", "tries": 240, "path": "The lowest found. A lower one may exist.", "stages": [{"saddle_between": "the reactants' complex and the product, by descents in DFT", "imaginary_mode_cm-1": "449i", "enthalpy_over_the_free_reactants_at_298_K_kJ_mol": {"ωB97M-V": -34.6, "PBE0-D3(BJ)": -42.1, "r²SCAN-D4": -46.8, "CCSD(T)": -48.2, "range": "13.6 kJ/mol, 32% of their mean size", "signs": "agree"}, "of_which_zero_point_kJ_mol": 2.8, "entropy_at_298_K_J_mol_K": -145.8, "parting": ["I–H 2.24 Å, order 0.31"], "forming": ["Pt–I 2.55 Å, order 0.81", "Pt–H 1.56 Å, order 0.72"], "other_bonds_between_the_two": ["C–I 4.51 Å, order 0.15"], "charge_on_the_first_reactants_atoms_e": -0.01, "structure_Å": "Pt 0.00 0.00 0.00; C -1.52 -0.83 0.94; O -2.34 -1.36 1.49; Cl -0.57 -1.19 -1.88; Cl 0.38 1.29 1.86; I 2.17 0.79 -1.07; H 1.31 -0.82 0.21"}], "lowest_complexes_found": [{"what": "the reactants' complex", "enthalpy_over_the_free_reactants_at_298_K_kJ_mol": {"ωB97M-V": -101.3, "PW6B95-D3(BJ)": -95.6, "PBE0-D3(BJ)": -97.3, "r²SCAN-D4": -87.1, "range": "14.2 kJ/mol, 15% of their mean size", "signs": "agree"}, "entropy_at_298_K_J_mol_K": -139.1, "parting": ["I–H 1.62 Å, order 0.95"], "forming": ["Pt–I 2.60 Å, order 0.53", "Pt–H 3.25 Å, order 0.00"], "charge_on_the_first_reactants_atoms_e": -0.29}]}], "rates": {"°C": [100, 200, 300, 400], "log10_rate_constant_cm3_per_molecule_and_s": {"ωB97M-V": [-9.9, -10.4, -10.8, -11.1], "PBE0-D3(BJ)": [-9.7, -9.9, -10.3, -10.6], "r²SCAN-D4": [-9.6, -9.7, -9.9, -10.3], "CCSD(T)": [-9.6, -9.7, -9.9, -10.2], "range": [0.3, 0.7, 0.9, 0.9]}, "ωB97M-V_log10_chance_per_collision": [-0.2, -0.8, -1.3, -1.6], "ωB97M-V_limited_at_300_°C_by": "a saddle", "ωB97M-V_tunnelling_factor_at_the_highest_saddle": [1.0, 1.0, 1.0, 1.0]}, "doubts": ["A single product has to lose its energy in collisions, so at a reactor's low pressure the rate can be far lower, or the product may fall apart in another way.", "Some of these results are doubtful; see the notes after them."], "notes_on_the_results": {"doubts": ["In ωB97X-D3(BJ) PtHCl2I(CO) has a singlet form at least 74 kJ/mol lower, in which a new H–I bond has formed and a ligand has left the Pt, so it may not last.", "The singlet saddle didn't converge in PW6B95-D3(BJ).", "Its highest saddle lies below the free reactants in electronic energy, where transition-state theory overstates the rate. No barrier was sought on the way into the complex before it."]}, "run_times": ["search over shapes, conformers and spins, with the learned potential OrbMol-v2, 3 runs (2 to 7 atoms): 7 to 35 s each on 4 vCPUs (AMD EPYC, Intel Xeon).", "ωB97X-D3(BJ) relaxations and vibrations, and single points in four functionals, in PySCF, 2 runs (5 to 7 atoms): 673 to 4,777 s each on 16 vCPUs (AMD EPYC).", "ωB97X-D3(BJ) relaxations and vibrations, and single points in four functionals, in PySCF (2 atoms): 11 s on 4 vCPUs (AMD EPYC).", "search for a reaction's path, with the learned potential OrbMol-v2, 2 runs (7 atoms): 174 to 217 s each on 16 vCPUs (AMD EPYC, Intel Xeon).", "ωB97X-D3(BJ) saddle search and vibrations, and single points in four functionals, in PySCF (7 atoms): 2,120 s on 8 vCPUs (AMD EPYC).", "ωB97X-D3(BJ) relaxation of a complex, its vibrations, and single points in four functionals, in PySCF (7 atoms): 348 s on 8 vCPUs (AMD EPYC).", "CCSD(T) in a triple-zeta basis, and MP2 in that and a quadruple-zeta one, in PySCF, 2 runs (7 atoms): 624 to 922 s each on 16 vCPUs (AMD EPYC).", "CCSD(T) in a triple-zeta basis, and MP2 in that and a quadruple-zeta one, in PySCF (5 atoms): 563 s on 8 vCPUs (AMD EPYC).", "CCSD(T) in a triple-zeta basis, and MP2 in that and a quadruple-zeta one, in PySCF (2 atoms): 5 s on 4 vCPUs (AMD EPYC)."]}